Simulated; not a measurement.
{"material": "P6₃/mmc BN(0001) on P2₁3 FeSi(110)", "family": "junctions of semiconductors and insulators", "design": {"substrate": "FeSi", "film": "BN", "fit": 1}, "method": "One abrupt interface between two stoichiometric slabs in vacuum, at 0 K, with the film strained to the substrate. Indices are on the axes of each space group's standard setting. Each crystal was relaxed beforehand in r²SCAN+rVV10 in VASP. The learned potential PET-MAD ranked its faces and endings, and with D3 chose the arrangement, and but for magnetic metals and some other magnets set the film's thinning and inner displacements and each slab's far face, which DFT holds as they are. r²SCAN+rVV10 in our DFT code (PAW, 480 eV, dipole correction) relaxed up to 6 Å on each side of the interface, and the same atoms of each slab alone, for up to three pairs of endings. The values are those of the pair with the highest work of separation less the cost of its two cuts, which is the potential's less what the bare slabs gain in DFT. Band edges are those of the unstrained bulk crystals in HSE06, plus any spin–orbit shift from r²SCAN in VASP, lined up by the atoms' potentials in each slab's middle, and followed to the interface along any field there.", "check_against_measurements": {"summary": "The valence offsets were compared with published measurements on 103 pairs, whatever face was measured, and the conduction offsets on 40, many of them derived from measured gaps. They were 0.91 and 0.93 eV off (root mean square). Half of the valence offsets were within 0.38 eV, but 19 missed by over 1 eV, and the worst by 3.9 eV. Sorted afterwards, those with a face that is said to be made neutral by a partly filled plane, or with a warning of a field, did no better than predicting no change, and those with a gap of over 6 eV were about 1.2 eV off. The work and the dipole are unchecked. About a fifth of the library was added after this comparison: most of its magnets, ordered alloys and semimetals, every crystal of over 24 atoms, and those with Pr, Nd or a noble gas.", "properties": {"valence offset": {"bar": "missed, with a mean error in a change of 0.92 eV, against a bar of 0.35 and 1.76 for predicting no change", "least_change_taken_as_resolved": "0.95 eV"}, "conduction offset": {"bar": "missed, with a mean error in a change of 0.70 eV, against a bar of 0.35 and 1.42 for predicting no change", "least_change_taken_as_resolved": "0.95 eV"}}}, "warnings": ["FeSi is taken to have no magnetic order, and so has no spin here, whether or not r²SCAN would give it a moment.", "Nothing tests how far the two crystals would react in time, or whether this interface could be grown. Other faces, endings or oxygen contents can give very different values."], "caution": "Some of these results are doubtful; see the notes after them.", "substrate": {"formula": "FeSi", "space_group": "P2_13", "lattice_lengths_A": [4.399, 4.399, 4.399], "face": "(110)", "cells_in_the_ending": 1, "outer_planes_before_relaxing": "Si, FeSi at 0.6 Å, Fe₂ at 1.3 Å, FeSi at 2.1 Å", "on_the_relaxed_bare_face": "each element's outermost atom lies at a depth of 0.0 Å for Si and 0.6 Å for Fe", "hse06_gap_eV": 1.46, "r2scan_rvv10_gap_without_spin_orbit_coupling_eV": 0.33, "spin_orbit_coupling_included": false, "bare_ionisation_energy_eV": 5.96, "bare_electron_affinity_eV": 4.5}, "film": {"formula": "BN", "space_group": "P6_3/mmc", "lattice_lengths_A": [2.502, 2.502, 6.471], "face": "(0001)", "cells_in_the_ending": 1, "outer_planes_before_relaxing": "BN, BN at 3.2 Å", "on_the_relaxed_bare_face": "each element's outermost atom lies at a depth of 0.0 Å for B and 0.0 Å for N", "note": "The lattice lengths are the unstrained crystal's, and the bare levels the strained film's.", "hse06_gap_eV": 5.52, "r2scan_rvv10_gap_without_spin_orbit_coupling_eV": 4.72, "spin_orbit_coupling_included": false, "bare_ionisation_energy_eV": 6.68, "bare_electron_affinity_eV": 1.16}, "fit": "10 cells of BN(0001) on 2 of FeSi(110), with [1-100] along [001], in 54.7 Å² and 248 atoms; the film is strained by +1.5% and −0.6% in the plane and +0.6% along its normal", "values": {"valence_offset_eV": -1.3, "conduction_offset_eV": 2.76, "work_of_separation_J_per_m2": 0.37, "shortest_distance_across_A": 3.17, "interface_dipole_eV": -0.58, "alignment": "straddling (type I), with the lower conduction edge in FeSi and the higher valence edge in FeSi"}, "standard_errors": {}, "definitions": {"valence_offset_eV": "The film's valence edge less the substrate's.", "conduction_offset_eV": "The film's conduction edge less the substrate's.", "work_of_separation_J_per_m2": "The energy to part the interface into two relaxed slabs, with the film still strained.", "shortest_distance_across_A": "The shortest distance between an atom of the substrate and one of the film.", "interface_dipole_eV": "How far joining raises the film's levels against the substrate's, from where a common vacuum level puts them."}, "search": ["the learned potential PET-MAD, with D3's dispersion, relaxed 32 placings, and has a work of separation of 0.34 J/m² for this one", "FeSi ends, before relaxing and in one cell of its face, in Si, FeSi at 0.6 Å, Fe₂ at 1.3 Å, FeSi at 2.1 Å", "BN ends, before relaxing and in one cell of its face, in BN, BN at 3.2 Å"], "other_endings": [], "bonding": "shortest distance across 3.17 Å (N–Si, the film's atom first); contacts within 1.17 times their covalent radii and 0.7 Å of both atoms' shortest: none", "structure": {"cell_A": [[4.399, 0.0, 0.0], [0.0, 12.441, 0.0], [0.0, 0.0, 57.6]], "symbols": "Si Fe Si Fe Fe Fe Si Si Si Fe Si Fe Fe Fe Si Si Si Fe Si Fe Fe Fe Si Si Si Fe Si Fe Fe Fe Si Si Si Fe Si Fe Fe Fe Si Si Si Fe Si Fe Fe Fe Si Si Si Fe Si Fe Fe Fe Si Si Si Fe Si Fe Fe Fe Si Si Si Fe Si Fe Fe Fe Si Si Si Fe Si Fe Fe Fe Si Si Si Fe Si Fe Fe Fe Si Si Si Fe Si Fe Fe Fe Si Si Si Fe Si Fe Fe Fe Si Si Si Fe Si Fe Fe Fe Si Si Si Fe Si Fe Fe Fe Si Si Si Fe Si Fe Fe Fe Si Si B N B N B N B N B N B N B N B N B N B N B N B N B N B N B N B N B N B N B N B N B N B N B N B N B N B N B N B N B N B N B N B N B N B N B N B N B N B N B N B N B N B N B N B N B N B N B N B N B N B N B N B N B N B N B N B N B N B N B N B N", "substrate_atoms": 128, "positions_from_the_learned_potential_A": [[2.65, 12.31, 6.75], [0.47, 5.55, 7.32], [1.75, 3.68, 7.34], [3.93, 3.19, 7.97], [1.73, 1.53, 8.13], [2.7, 5.34, 8.88], [3.98, 1.02, 8.66], [0.41, 4.69, 9.41], [2.61, 3.08, 9.78], [0.48, 2.4, 10.35], [1.8, 0.59, 10.35], [3.91, 0.01, 11.06], [1.71, 4.66, 11.23], [2.69, 2.25, 11.9], [3.99, 4.09, 11.91], [0.4, 1.56, 12.47], [2.6, 0.0, 12.89], [0.5, 5.52, 13.46], [1.8, 3.68, 13.46], [3.9, 3.11, 14.16], [1.7, 1.56, 14.31], [2.7, 5.37, 15.01], [4.0, 0.99, 15.01], [0.4, 4.67, 15.58], [2.6, 3.11, 16.0], [0.5, 2.41, 16.57], [1.8, 0.57, 16.57], [3.9, 0.0, 17.27], [1.7, 4.67, 17.42], [2.7, 2.26, 18.12], [4.0, 4.1, 18.12], [0.4, 1.56, 18.69], [2.6, 0.0, 19.11], [0.5, 5.52, 19.68], [1.8, 3.68, 19.68], [3.9, 3.11, 20.38], [1.7, 1.56, 20.53], [2.7, 5.37, 21.23], [4.0, 0.99, 21.23], [0.4, 4.67, 21.8], [2.6, 3.11, 22.22], [0.5, 2.41, 22.79], [1.8, 0.57, 22.79], [3.9, 0.0, 23.49], [1.7, 4.67, 23.64], [2.7, 2.26, 24.34], [4.0, 4.1, 24.34], [0.4, 1.56, 24.91], [2.6, 0.0, 25.33], [0.49, 5.52, 25.9], [1.8, 3.68, 25.89], [3.91, 3.12, 26.57], [1.71, 1.55, 26.74], [2.68, 5.37, 27.45], [4.0, 0.97, 27.44], [0.4, 4.69, 28.03], [2.61, 3.09, 28.4], [0.5, 2.44, 28.91], [1.78, 0.54, 29.14], [3.93, 6.25, 29.67], [1.72, 4.59, 29.84], [2.67, 2.24, 30.49], [3.94, 4.11, 30.49], [0.45, 1.68, 31.03], [2.65, 6.09, 6.75], [0.47, 11.78, 7.32], [1.75, 9.9, 7.34], [3.93, 9.41, 7.97], [1.73, 7.75, 8.13], [2.7, 11.56, 8.88], [3.98, 7.24, 8.66], [0.41, 10.91, 9.41], [2.61, 9.3, 9.78], [0.48, 8.62, 10.35], [1.8, 6.81, 10.35], [3.91, 6.23, 11.06], [1.71, 10.88, 11.23], [2.69, 8.47, 11.9], [3.99, 10.31, 11.91], [0.4, 7.78, 12.47], [2.6, 6.22, 12.89], [0.5, 11.74, 13.46], [1.8, 9.9, 13.46], [3.9, 9.33, 14.16], [1.7, 7.78, 14.31], [2.7, 11.59, 15.01], [4.0, 7.21, 15.01], [0.4, 10.89, 15.58], [2.6, 9.33, 16.0], [0.5, 8.63, 16.57], [1.8, 6.79, 16.57], [3.9, 6.22, 17.27], [1.7, 10.89, 17.42], [2.7, 8.48, 18.12], [4.0, 10.32, 18.12], [0.4, 7.78, 18.69], [2.6, 6.22, 19.11], [0.5, 11.74, 19.68], [1.8, 9.9, 19.68], [3.9, 9.33, 20.38], [1.7, 7.78, 20.53], [2.7, 11.59, 21.23], [4.0, 7.21, 21.23], [0.4, 10.89, 21.8], [2.6, 9.33, 22.22], [0.5, 8.63, 22.79], [1.8, 6.79, 22.79], [3.9, 6.22, 23.49], [1.7, 10.89, 23.64], [2.7, 8.48, 24.34], [4.0, 10.32, 24.34], [0.4, 7.78, 24.91], [2.6, 6.22, 25.33], [0.49, 11.74, 25.9], [1.8, 9.9, 25.89], [3.91, 9.34, 26.57], [1.71, 7.77, 26.74], [2.68, 11.59, 27.45], [4.0, 7.19, 27.44], [0.41, 10.92, 28.03], [2.61, 9.32, 28.4], [0.5, 8.66, 28.91], [1.78, 6.75, 29.14], [3.93, 0.03, 29.67], [1.72, 10.81, 29.84], [2.67, 8.45, 30.48], [3.94, 10.33, 30.48], [0.45, 7.9, 31.02], [0.3, 11.63, 50.85], [3.96, 0.44, 50.85], [3.96, 0.44, 47.5], [0.3, 11.63, 47.5], [0.29, 11.64, 44.13], [3.95, 0.44, 44.13], [3.96, 0.44, 40.87], [0.3, 11.64, 40.87], [0.29, 11.64, 37.5], [3.95, 0.44, 37.5], [3.98, 0.43, 34.15], [0.32, 11.63, 34.12], [0.3, 1.68, 50.85], [3.96, 2.92, 50.85], [3.96, 2.92, 47.5], [0.3, 1.68, 47.5], [0.29, 1.69, 44.13], [3.95, 2.93, 44.13], [3.96, 2.93, 40.87], [0.3, 1.69, 40.87], [0.29, 1.68, 37.5], [3.95, 2.93, 37.5], [3.98, 2.92, 34.18], [0.32, 1.67, 34.2], [2.5, 0.44, 50.85], [1.76, 1.68, 50.85], [1.76, 1.68, 47.5], [2.5, 0.44, 47.5], [2.49, 0.44, 44.13], [1.75, 1.69, 44.13], [1.76, 1.69, 40.87], [2.5, 0.44, 40.87], [2.49, 0.44, 37.5], [1.76, 1.68, 37.5], [1.78, 1.67, 34.18], [2.52, 0.43, 34.15], [0.3, 4.17, 50.85], [3.96, 5.41, 50.85], [3.96, 5.41, 47.5], [0.3, 4.17, 47.5], [0.29, 4.18, 44.13], [3.95, 5.42, 44.13], [3.96, 5.42, 40.87], [0.3, 4.18, 40.87], [0.29, 4.17, 37.5], [3.95, 5.42, 37.5], [3.98, 5.4, 34.15], [0.32, 4.16, 34.16], [2.5, 2.92, 50.85], [1.76, 4.17, 50.85], [1.76, 4.17, 47.5], [2.5, 2.92, 47.5], [2.49, 2.93, 44.13], [1.75, 4.18, 44.13], [1.76, 4.18, 40.87], [2.5, 2.93, 40.87], [2.49, 2.93, 37.5], [1.76, 4.17, 37.5], [1.79, 4.16, 34.16], [2.52, 2.92, 34.19], [0.3, 6.66, 50.85], [3.96, 7.9, 50.85], [3.96, 7.9, 47.5], [0.3, 6.66, 47.5], [0.29, 6.67, 44.13], [3.95, 7.91, 44.13], [3.96, 7.91, 40.87], [0.3, 6.67, 40.87], [0.29, 6.66, 37.5], [3.95, 7.9, 37.5], [3.98, 7.89, 34.18], [0.32, 6.65, 34.18], [2.5, 5.41, 50.85], [1.76, 6.66, 50.85], [1.76, 6.66, 47.5], [2.5, 5.41, 47.5], [2.49, 5.42, 44.13], [1.75, 6.67, 44.13], [1.76, 6.67, 40.87], [2.5, 5.42, 40.87], [2.49, 5.42, 37.5], [1.75, 6.66, 37.5], [1.78, 6.65, 34.16], [2.52, 5.4, 34.15], [0.3, 9.14, 50.85], [3.96, 10.39, 50.85], [3.96, 10.39, 47.5], [0.3, 9.14, 47.5], [0.29, 9.15, 44.13], [3.95, 10.4, 44.13], [3.96, 10.4, 40.87], [0.3, 9.15, 40.87], [0.29, 9.15, 37.5], [3.95, 10.39, 37.5], [3.98, 10.38, 34.13], [0.32, 9.14, 34.17], [2.5, 7.9, 50.85], [1.76, 9.14, 50.85], [1.76, 9.14, 47.5], [2.5, 7.9, 47.5], [2.49, 7.91, 44.13], [1.75, 9.15, 44.13], [1.76, 9.15, 40.87], [2.5, 7.91, 40.87], [2.49, 7.9, 37.5], [1.76, 9.15, 37.5], [1.78, 9.14, 34.16], [2.52, 7.89, 34.19], [2.5, 10.39, 50.85], [1.76, 11.63, 50.85], [1.76, 11.63, 47.5], [2.5, 10.39, 47.5], [2.49, 10.4, 44.13], [1.75, 11.64, 44.13], [1.76, 11.64, 40.87], [2.5, 10.4, 40.87], [2.49, 10.39, 37.5], [1.76, 11.64, 37.5], [1.78, 11.63, 34.13], [2.52, 10.38, 34.14]], "relaxed_positions_A": [[2.65, 12.31, 6.75], [0.47, 5.55, 7.32], [1.75, 3.68, 7.34], [3.93, 3.19, 7.97], [1.73, 1.53, 8.13], [2.7, 5.34, 8.88], [3.98, 1.02, 8.66], [0.41, 4.69, 9.41], [2.61, 3.08, 9.78], [0.48, 2.4, 10.35], [1.8, 0.59, 10.35], [3.91, 0.01, 11.06], [1.71, 4.66, 11.23], [2.69, 2.25, 11.9], [3.99, 4.09, 11.91], [0.4, 1.56, 12.47], [2.6, 0.0, 12.89], [0.5, 5.52, 13.46], [1.8, 3.68, 13.46], [3.9, 3.11, 14.16], [1.7, 1.56, 14.31], [2.7, 5.37, 15.01], [4.0, 0.99, 15.01], [0.4, 4.67, 15.58], [2.6, 3.11, 16.0], [0.5, 2.41, 16.57], [1.8, 0.57, 16.57], [3.9, 0.0, 17.27], [1.7, 4.67, 17.42], [2.7, 2.26, 18.12], [4.0, 4.1, 18.12], [0.4, 1.56, 18.69], [2.6, 0.0, 19.11], [0.5, 5.52, 19.68], [1.8, 3.68, 19.68], [3.9, 3.11, 20.38], [1.7, 1.56, 20.53], [2.7, 5.37, 21.23], [4.0, 0.99, 21.23], [0.4, 4.67, 21.8], [2.6, 3.11, 22.22], [0.5, 2.41, 22.79], [1.8, 0.57, 22.79], [3.9, 0.0, 23.49], [1.7, 4.67, 23.64], [2.7, 2.26, 24.34], [4.0, 4.1, 24.34], [0.4, 1.56, 24.91], [2.6, 0.0, 25.33], [0.49, 5.52, 25.89], [1.79, 3.68, 25.9], [3.9, 3.12, 26.57], [1.71, 1.55, 26.74], [2.68, 5.37, 27.46], [4.0, 0.97, 27.45], [0.4, 4.68, 28.04], [2.61, 3.1, 28.4], [0.5, 2.44, 28.91], [1.75, 0.54, 29.13], [3.9, 6.28, 29.7], [1.71, 4.61, 29.85], [2.69, 2.22, 30.48], [3.93, 4.12, 30.51], [0.5, 1.78, 31.08], [2.65, 6.09, 6.75], [0.47, 11.78, 7.32], [1.75, 9.9, 7.34], [3.93, 9.41, 7.97], [1.73, 7.75, 8.13], [2.7, 11.56, 8.88], [3.98, 7.24, 8.66], [0.41, 10.91, 9.41], [2.61, 9.3, 9.78], [0.48, 8.62, 10.35], [1.8, 6.81, 10.35], [3.91, 6.23, 11.06], [1.71, 10.88, 11.23], [2.69, 8.47, 11.9], [3.99, 10.31, 11.91], [0.4, 7.78, 12.47], [2.6, 6.22, 12.89], [0.5, 11.74, 13.46], [1.8, 9.9, 13.46], [3.9, 9.33, 14.16], [1.7, 7.78, 14.31], [2.7, 11.59, 15.01], [4.0, 7.21, 15.01], [0.4, 10.89, 15.58], [2.6, 9.33, 16.0], [0.5, 8.63, 16.57], [1.8, 6.79, 16.57], [3.9, 6.22, 17.27], [1.7, 10.89, 17.42], [2.7, 8.48, 18.12], [4.0, 10.32, 18.12], [0.4, 7.78, 18.69], [2.6, 6.22, 19.11], [0.5, 11.74, 19.68], [1.8, 9.9, 19.68], [3.9, 9.33, 20.38], [1.7, 7.78, 20.53], [2.7, 11.59, 21.23], [4.0, 7.21, 21.23], [0.4, 10.89, 21.8], [2.6, 9.33, 22.22], [0.5, 8.63, 22.79], [1.8, 6.79, 22.79], [3.9, 6.22, 23.49], [1.7, 10.89, 23.64], [2.7, 8.48, 24.34], [4.0, 10.32, 24.34], [0.4, 7.78, 24.91], [2.6, 6.22, 25.33], [0.49, 11.74, 25.89], [1.79, 9.9, 25.9], [3.9, 9.34, 26.57], [1.71, 7.77, 26.74], [2.68, 11.59, 27.46], [4.0, 7.19, 27.45], [0.4, 10.9, 28.04], [2.61, 9.32, 28.4], [0.5, 8.66, 28.91], [1.75, 6.76, 29.13], [3.91, 0.06, 29.7], [1.71, 10.83, 29.85], [2.69, 8.44, 30.48], [3.93, 10.34, 30.5], [0.5, 8.02, 31.08], [0.32, 11.62, 50.73], [3.98, 0.42, 50.73], [3.99, 0.42, 47.37], [0.33, 11.62, 47.37], [0.32, 11.63, 44.0], [3.98, 0.43, 44.0], [3.98, 0.43, 40.75], [0.32, 11.63, 40.75], [0.3, 11.63, 37.48], [3.96, 0.43, 37.48], [4.0, 0.42, 34.23], [0.34, 11.62, 34.22], [0.32, 1.67, 50.73], [3.98, 2.91, 50.73], [3.99, 2.91, 47.37], [0.33, 1.66, 47.37], [0.32, 1.67, 44.0], [3.98, 2.92, 44.0], [3.98, 2.92, 40.75], [0.32, 1.67, 40.75], [0.3, 1.67, 37.48], [3.96, 2.92, 37.48], [4.0, 2.92, 34.23], [0.34, 1.67, 34.24], [2.52, 0.42, 50.73], [1.78, 1.67, 50.73], [1.79, 1.66, 47.37], [2.53, 0.42, 47.37], [2.52, 0.43, 44.0], [1.78, 1.67, 44.0], [1.78, 1.67, 40.75], [2.52, 0.43, 40.75], [2.5, 0.43, 37.48], [1.76, 1.67, 37.48], [1.8, 1.67, 34.23], [2.54, 0.43, 34.23], [0.32, 4.15, 50.73], [3.98, 5.4, 50.73], [3.99, 5.4, 47.37], [0.33, 4.15, 47.37], [0.32, 4.16, 44.0], [3.98, 5.41, 44.0], [3.98, 5.41, 40.75], [0.32, 4.16, 40.75], [0.3, 4.16, 37.48], [3.96, 5.41, 37.48], [4.0, 5.4, 34.2], [0.34, 4.16, 34.2], [2.52, 2.91, 50.73], [1.78, 4.15, 50.73], [1.79, 4.15, 47.37], [2.53, 2.91, 47.37], [2.52, 2.92, 44.0], [1.78, 4.16, 44.0], [1.78, 4.16, 40.75], [2.52, 2.92, 40.75], [2.5, 2.91, 37.48], [1.76, 4.16, 37.48], [1.8, 4.16, 34.2], [2.54, 2.92, 34.24], [0.32, 6.64, 50.73], [3.98, 7.89, 50.73], [3.99, 7.89, 47.37], [0.33, 6.64, 47.37], [0.32, 6.65, 44.0], [3.98, 7.89, 44.0], [3.98, 7.89, 40.75], [0.32, 6.65, 40.75], [0.3, 6.65, 37.48], [3.96, 7.89, 37.48], [4.0, 7.89, 34.25], [0.34, 6.65, 34.22], [2.52, 5.4, 50.73], [1.78, 6.64, 50.73], [1.79, 6.64, 47.37], [2.53, 5.4, 47.37], [2.52, 5.41, 44.0], [1.78, 6.65, 44.0], [1.78, 6.65, 40.75], [2.52, 5.41, 40.75], [2.5, 5.4, 37.48], [1.76, 6.65, 37.48], [1.8, 6.64, 34.22], [2.54, 5.4, 34.19], [0.32, 9.13, 50.73], [3.98, 10.37, 50.73], [3.99, 10.37, 47.37], [0.33, 9.13, 47.37], [0.32, 9.14, 44.0], [3.98, 10.38, 44.0], [3.98, 10.38, 40.75], [0.32, 9.14, 40.75], [0.3, 9.14, 37.48], [3.96, 10.38, 37.49], [4.0, 10.38, 34.23], [0.34, 9.13, 34.25], [2.52, 7.89, 50.73], [1.78, 9.13, 50.73], [1.79, 9.13, 47.37], [2.53, 7.89, 47.37], [2.52, 7.89, 44.0], [1.78, 9.14, 44.0], [1.78, 9.14, 40.75], [2.52, 7.89, 40.75], [2.5, 7.89, 37.48], [1.76, 9.14, 37.49], [1.8, 9.14, 34.24], [2.54, 7.89, 34.26], [2.52, 10.37, 50.73], [1.78, 11.62, 50.73], [1.79, 11.62, 47.37], [2.53, 10.37, 47.37], [2.52, 10.38, 44.0], [1.78, 11.63, 44.0], [1.78, 11.63, 40.75], [2.52, 10.38, 40.75], [2.5, 10.38, 37.49], [1.76, 11.62, 37.48], [1.8, 11.63, 34.22], [2.54, 10.38, 34.23]], "largest_force_eV_per_A": 0.133}, "notes_on_the_results": {"warnings": ["Alone, the slab of FeSi has states deep in its gap, as a face that isn't fully reconstructed does. Its bare levels, the dipole and the work may therefore be far from a real surface's, and so may the line-up where the crystals hardly bond.", "The joined cell has next to no gap in r²SCAN, so the offsets depend on how the states there are filled."]}, "run_times": ["structure search with the learned potential PET-MAD and D3 (248 atoms): 1,126 s on 16 vCPUs (AMD EPYC).", "r²SCAN+rVV10 potentials and edges of a bulk crystal in our DFT code, 2 runs (4 to 8 atoms): 3 to 6 s each on 16 vCPUs (AMD EPYC).", "HSE06 band edges of a bulk crystal in our DFT code, 2 runs (4 to 8 atoms): 4 to 10 s each on 16 vCPUs (AMD EPYC).", "r²SCAN+rVV10 relaxation of a slab in our DFT code, 3 runs (120 to 248 atoms): 32 to 1,467 s each on 16 vCPUs (AMD EPYC, Intel Xeon).", "r²SCAN+rVV10 single point of a slab in our DFT code, 3 runs (120 to 248 atoms): 28 to 377 s each on 16 vCPUs (AMD EPYC)."]}